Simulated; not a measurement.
{"formula": "Zr2Ir12Si7", "space_group": "P-3", "property": "plasma frequency and Fermi velocity", "method": {"name": "r²SCAN", "program": "The DFT code and BoltzTraP2 26.3.1", "known_error": "In our tests on 28 metals, its plasma frequencies missed the measured ones by 13% in the median and were mostly too high, most of all in the magnets Fe and FeSn, at 1.7 and 2.6 times the measured."}, "notes": ["BoltzTraP2 interpolated the bands from 926 irreducible k-points. The sums over the Fermi surface are at 300 K, without spin–orbit coupling. The plasma frequency is Drude's, unscreened. All electrons are taken to have one mean free path λ, which isn't calculated. Correlations that make electrons heavier are left out."], "structure": {"cell": {"a": 9.652, "c": 3.815}, "sites": [["Zr", "2d", "1/3", "2/3", 0.2474], ["Ir", "6g", 0.0689, 0.4476, 0.7484], ["Ir", "6g", 0.1202, 0.2657, 0.245], ["Si", "1a", 0, 0, 0], ["Si", "6g", 0.1155, 0.7082, 0.7475]], "relaxed_in": "r²SCAN", "starting_structure": "a guess, made by putting other elements into another crystal's structure, and relaxing or resizing it with learned potentials"}, "values": {"plasma_frequency_eV": 1.26, "rms_fermi_velocity_1e5_m_per_s": 2.46, "resistivity_times_mean_free_path_1e-16_ohm_m2": 84.1, "lowest_plasma_frequency_eV": 1.04, "highest_plasma_frequency_eV": 1.6, "resistivity_times_mean_free_path_along_best_axis_1e-16_ohm_m2": 53.8, "resistivity_times_mean_free_path_along_worst_axis_1e-16_ohm_m2": 117}, "ground_state": {"method": "r²SCAN", "program": "dft", "energy_above_hull_meV_per_atom": 0, "magnetic_order": "none"}, "notes_on_the_results": {"notes": ["The plasma frequency is 1.04 eV in the ab plane and 1.60 along c, with a root mean square of 1.26. On their own k-mesh, these sums have 0.15 states per eV and atom at the Fermi level.", "The resistivity times λ is 117 × 10⁻¹⁶ Ω m² in the ab plane and 53.8 along c, with a harmonic mean of 84.1."]}, "run_times": {"this_property": ["r²SCAN single point with band energies, 8 runs (21 atoms, 160 k-points): from 15 s (bands at 128 k-points) to 83 s (bands at 463 k-points) on 16 vCPUs, summing to 5.9 min.", "BoltzTraP2, band interpolation and Boltzmann transport, 4 runs (21 atoms, 6 bands): from 2 s (128 irreducible k-points) to 5 s (926 irreducible k-points) on 4 vCPUs (AMD EPYC), summing to 12 s.", "Together these used 96 vCPU-minutes."]}}